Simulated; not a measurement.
{"material": "P6/mmm BaAg₅(0001) on Cm ScAl₃N₄(010) [wurtzite (11-20)]", "family": "metals on semiconductors and insulators", "design": {"substrate": "ScAl3N4", "film": "BaAg5", "fit": 1}, "method": "One abrupt interface between two stoichiometric slabs in vacuum, at 0 K, with the film strained to the substrate. Indices are on the axes of each space group's standard setting. Each crystal was relaxed beforehand in r²SCAN+rVV10 in VASP. The learned potential PET-MAD ranked its faces and endings, and with D3 chose the arrangement, and but for magnetic metals and some other magnets set the film's thinning and inner displacements and each slab's far face, which DFT holds as they are. r²SCAN+rVV10 in our DFT code (PAW, 480 eV, dipole correction) relaxed up to 6 Å on each side of the interface, and the same atoms of each slab alone, for up to three pairs of endings. The values are those of the pair with the highest work of separation less the cost of its two cuts, which is the potential's less what the bare slabs gain in DFT. Band edges are those of the unstrained bulk crystals in HSE06, plus any spin–orbit shift from r²SCAN in VASP, lined up by the atoms' potentials in each slab's middle, and followed to the interface along any field there.", "check_against_measurements": {"summary": "The barriers were compared with published measurements on 249 pairs, whatever face was measured and with a pair's two barriers related by its measured gap, and were 0.45 eV off for electrons and 0.53 for holes (root mean square), with the largest misses on wide gaps. Their differences between two substrates under one metal beat predicting none, though for electrons only narrowly without the gaps of over 5 eV, but those between two metals on one substrate didn't: they were 0.44 eV off against 0.38, though 70% of those measured at 0.2 eV or more had the right sign. The works were compared with those of 62 pairs, mostly from liquid drops on ceramics or glass and then raised by 28% (the median by which the solid metals' calculated surface energies exceed their liquids' measured surface tensions), and were 0.76 J/m² too high on average, most of all on nitrides, SiC and diamond, and their differences were worse than predicting none (1.04 against 0.54 J/m²). The dipole is unchecked. Where two metals' barriers were calculated to differ by 0.65 eV or more, the measured difference was typically a third of that, so a ranking of metals is the calculation's, and may not hold in real contacts. The 25 electron barriers that were calculated at 0.6 eV or less, with 1.5 eV or more for holes, were 0.5 eV too low on average. About a fifth of the library was added after this comparison: most of its magnets, ordered alloys and semimetals, every crystal of over 24 atoms, and those with Pr, Nd or a noble gas. Eleven electron barriers with those metals, seven of them Cr's, were then 0.77 eV off, or 0.43 without Cr on BN, which was 2.2 eV too low. Three more were stopped unfinished.", "properties": {"electron barrier": {"bar": "missed, with an error in a change of substrate of 0.63 eV, against a bar of 0.40 and 1.31 for predicting no change", "least_change_taken_as_resolved": "0.65 eV"}, "hole barrier": {"bar": "missed, with an error in a change of substrate of 0.80 eV, against a bar of 0.40 and 1.71 for predicting no change", "least_change_taken_as_resolved": "0.8 eV"}}, "failed": {"a barrier's change between two metals on one substrate": "an error of 0.44 eV, against a bar of 0.40 and 0.38 for predicting no change", "work of separation": "an error in a change of 1.04 J/m², against a bar of 0.45 and 0.54 for predicting no change"}}, "known_limit": "Against measurements of liquid metals on crystals with a gap, this method's works of separation did worse than predicting no change. They are those of ideal, clean faces, and can be many times the measured ones, above all on diamond, SiC and nitrides. Our DFT code often warns that a k-mesh, which is shifted off Γ, lacks the crystal's symmetry. For 107 bulk crystals with that warning, the HSE06 gaps were within 0.1 eV of VASP's. Its effect on the slabs is untested.", "warnings": ["ScAl₃N₄ is a small ordered cell, which stands for a crystal whose mixed atoms are usually disordered. Its gap and band edges may differ from a random one's by a few tenths of an eV.", "Nothing tests how far the two crystals would react in time, or whether this interface could be grown. Other faces, endings or oxygen contents can give very different values."], "substrate": {"formula": "ScAl3N4", "space_group": "Cm", "lattice_lengths_A": [11.554, 3.202, 5.592], "face": "(010)", "cells_in_the_ending": 1, "outer_planes_before_relaxing": "ScAl₃N₄, ScAl₃N₄ at 1.6 Å", "on_the_relaxed_bare_face": "each element's outermost atom lies at a depth of 0.0 Å for Sc, 0.1 Å for N and 0.4 Å for Al", "hse06_gap_eV": 5.04, "r2scan_rvv10_gap_without_spin_orbit_coupling_eV": 4.23, "spin_orbit_coupling_included": false, "bare_ionisation_energy_eV": 6.02, "bare_electron_affinity_eV": 0.98}, "film": {"formula": "BaAg5", "space_group": "P6/mmm", "lattice_lengths_A": [5.825, 5.825, 4.541], "face": "(0001)", "cells_in_the_ending": 1, "outer_planes_before_relaxing": "Ag₃, BaAg₂ at 2.3 Å", "on_the_relaxed_bare_face": "each element's outermost atom lies at a depth of 0.0 Å for Ag and 2.1 Å for Ba", "note": "The lattice lengths are the unstrained crystal's, and the bare levels the strained film's.", "bare_work_function_eV": 4.22}, "fit": "2 cells of BaAg₅(0001) on 1 of ScAl₃N₄(010), with [11-20] along [001], in 56.5 Å² and 132 atoms; the film is strained by +0.2% and −4.0% in the plane and +2.0% along its normal", "values": {"electron_barrier_eV": 2.27, "hole_barrier_eV": 2.77, "work_of_separation_J_per_m2": 1.11, "shortest_distance_across_A": 2.39, "interface_dipole_eV": 0.97}, "standard_errors": {"work_of_separation_J_per_m2": 0.02, "electron_barrier_eV": 0.07, "hole_barrier_eV": 0.07, "interface_dipole_eV": 0.63, "shortest_distance_across_A": 0.07}, "definitions": {"electron_barrier_eV": "The substrate's conduction edge less the Fermi level.", "hole_barrier_eV": "The Fermi level less the substrate's valence edge.", "work_of_separation_J_per_m2": "The energy to part the interface into two relaxed slabs, with the film still strained.", "shortest_distance_across_A": "The shortest distance between an atom of the substrate and one of the film.", "interface_dipole_eV": "How far joining raises the film's levels against the substrate's, from where a common vacuum level puts them.", "standard_errors": "Rough allowances for tied endings, a field in a slab, charge in r²SCAN's bands or a semimetal's gap on the k-mesh. They aren't statistical, and leave out the method's own error."}, "search": ["the learned potential PET-MAD, with D3's dispersion, relaxed 32 placings of 2 pairs of endings, and has a work of separation of 1.21 J/m² for this one", "ScAl₃N₄ ends, before relaxing and in one cell of its face, in ScAl₃N₄, ScAl₃N₄ at 1.6 Å", "BaAg₅ ends, before relaxing and in one cell of its face, in Ag₃, BaAg₂ at 2.3 Å", "ScAl₃N₄'s indices are on its ordered cell's axes, and its (010) is the (11-20) face of its parent wurtzite"], "other_endings": ["in the same DFT with BaAg₅ ending in BaAg₂, Ag₃ at 2.3 Å, which ranks 0.03 J/m² behind: electron barrier 2.14 eV, hole barrier 2.90 eV, dipole −0.29 eV and work of separation 1.08 J/m², with a bare work function of 2.82 eV for BaAg₅ and Ag–N nearest across (its joined cell's furthest atom, of Al, moved 0.69 Å)", "another pair of endings ties with the first, in this ranking or in the potential's alone, so its values could have come first"], "bonding": "shortest distance across 2.39 Å (Ag–N, the film's atom first); contacts within 1.17 times their covalent radii and 0.7 Å of both atoms' shortest: Ag–N 7.1 per nm² at 2.39–2.47 Å, Ag–Al 8.8 per nm² at 2.63–3.08 Å, Ag–Sc 3.5 per nm² at 2.90–3.03 Å", "structure": {"cell_A": [[5.592, 0.0, 0.0], [0.0, 10.111, 0.0], [0.0, 0.0, 44.8]], "symbols": "Sc Al Al Al N N N N Sc Al Al Al N N N N Sc Al Al Al N N N N Sc Al Al Al N N N N Sc Al Al Al N N N N Sc Al Al Al N N N N Sc Al Al Al N N N N Sc Al Al Al N N N N Sc Al Al Al N N N N Sc Al Al Al N N N N Sc Al Al Al N N N N Sc Al Al Al N N N N Ba Ag Ag Ag Ag Ag Ba Ag Ag Ag Ag Ag Ba Ag Ag Ag Ag Ag Ba Ag Ag Ag Ag Ag Ba Ag Ag Ag Ag Ag Ba Ag Ag Ag Ag Ag", "substrate_atoms": 96, "positions_from_the_learned_potential_A": [[2.72, 4.99, 6.52], [4.48, 2.71, 7.1], [3.01, 0.13, 6.97], [4.41, 7.66, 7.0], [4.64, 4.47, 6.8], [2.86, 1.93, 6.88], [4.55, 9.41, 6.6], [2.78, 6.93, 6.88], [0.03, 10.06, 8.19], [1.87, 7.6, 8.33], [5.57, 5.1, 8.29], [1.83, 2.55, 8.34], [2.0, 9.51, 8.33], [0.0, 7.06, 8.35], [1.73, 4.41, 8.21], [0.01, 2.03, 8.39], [2.77, 5.04, 9.87], [4.69, 2.62, 9.98], [2.84, 0.04, 9.94], [4.64, 7.6, 9.96], [4.78, 4.52, 9.94], [2.82, 2.01, 9.94], [4.58, 9.48, 9.87], [2.78, 7.12, 9.96], [0.0, 10.11, 11.52], [1.91, 7.68, 11.52], [0.04, 5.11, 11.52], [1.86, 2.54, 11.52], [2.0, 9.58, 11.52], [0.04, 7.07, 11.52], [1.76, 4.41, 11.52], [0.0, 2.08, 11.52], [2.8, 5.05, 13.12], [4.7, 2.63, 13.12], [2.83, 0.05, 13.12], [4.66, 7.6, 13.12], [4.79, 4.53, 13.12], [2.84, 2.01, 13.12], [4.55, 9.47, 13.12], [2.8, 7.13, 13.12], [0.0, 10.11, 14.73], [1.91, 7.68, 14.73], [0.04, 5.11, 14.73], [1.86, 2.54, 14.73], [2.0, 9.58, 14.73], [0.04, 7.07, 14.73], [1.76, 4.41, 14.73], [0.0, 2.08, 14.73], [2.8, 5.05, 16.33], [4.7, 2.63, 16.33], [2.83, 0.05, 16.33], [4.66, 7.6, 16.33], [4.79, 4.53, 16.33], [2.84, 2.01, 16.33], [4.55, 9.47, 16.33], [2.8, 7.13, 16.33], [0.0, 10.11, 17.93], [1.91, 7.68, 17.93], [0.04, 5.11, 17.93], [1.86, 2.54, 17.93], [2.0, 9.58, 17.93], [0.04, 7.07, 17.93], [1.76, 4.41, 17.93], [0.0, 2.08, 17.93], [2.79, 5.04, 19.55], [4.69, 2.62, 19.5], [2.84, 0.04, 19.52], [4.65, 7.61, 19.5], [4.78, 4.52, 19.52], [2.82, 2.01, 19.53], [4.57, 9.48, 19.56], [2.8, 7.12, 19.5], [5.59, 10.11, 21.18], [1.9, 7.66, 21.06], [0.03, 5.09, 21.1], [1.83, 2.55, 21.09], [1.99, 9.56, 21.11], [0.03, 7.05, 21.08], [1.76, 4.43, 21.21], [5.57, 2.07, 21.1], [2.79, 5.0, 22.88], [4.64, 2.56, 22.69], [2.8, 0.05, 22.71], [4.64, 7.61, 22.64], [4.76, 4.47, 22.71], [2.78, 2.0, 22.7], [4.53, 9.46, 22.81], [2.83, 7.07, 22.64], [5.49, 9.96, 24.51], [1.83, 7.73, 24.05], [0.13, 5.19, 24.09], [1.64, 2.52, 24.11], [1.87, 9.55, 24.21], [0.11, 7.03, 24.1], [1.69, 4.33, 24.5], [5.53, 1.84, 24.17], [3.22, 4.26, 38.28], [3.22, 0.99, 37.93], [0.43, 2.49, 37.93], [1.83, 1.73, 35.62], [0.43, 4.26, 35.67], [4.62, 1.72, 35.62], [3.22, 4.26, 33.32], [3.22, 0.9, 33.32], [0.43, 2.55, 33.32], [1.84, 1.72, 30.96], [0.42, 4.27, 31.03], [4.61, 1.71, 31.06], [3.14, 4.27, 28.66], [3.44, 0.81, 28.66], [0.25, 2.58, 28.77], [1.79, 1.71, 26.66], [0.44, 4.24, 26.56], [4.51, 1.88, 26.29], [0.43, 9.32, 38.28], [0.43, 6.04, 37.93], [3.23, 7.54, 37.93], [4.62, 6.78, 35.62], [3.22, 9.31, 35.67], [1.82, 6.78, 35.62], [0.43, 9.31, 33.32], [0.43, 5.96, 33.32], [3.22, 7.61, 33.32], [4.62, 6.8, 31.03], [3.25, 9.3, 31.0], [1.83, 6.79, 30.95], [0.56, 9.29, 28.7], [0.28, 5.98, 28.7], [3.4, 7.68, 28.62], [4.64, 6.9, 26.19], [3.06, 9.32, 26.25], [1.88, 6.69, 26.52]], "relaxed_positions_A": [[2.72, 4.99, 6.52], [4.48, 2.71, 7.1], [3.01, 0.13, 6.97], [4.41, 7.66, 7.0], [4.64, 4.47, 6.8], [2.86, 1.93, 6.88], [4.55, 9.41, 6.6], [2.78, 6.93, 6.88], [0.03, 10.06, 8.19], [1.87, 7.6, 8.33], [5.57, 5.1, 8.29], [1.83, 2.55, 8.34], [2.0, 9.51, 8.33], [0.0, 7.06, 8.35], [1.73, 4.41, 8.21], [0.01, 2.03, 8.39], [2.77, 5.04, 9.87], [4.69, 2.62, 9.98], [2.84, 0.04, 9.94], [4.64, 7.6, 9.96], [4.78, 4.52, 9.94], [2.82, 2.01, 9.94], [4.58, 9.48, 9.87], [2.78, 7.12, 9.96], [0.0, 10.11, 11.52], [1.91, 7.68, 11.52], [0.04, 5.11, 11.52], [1.86, 2.54, 11.52], [2.0, 9.58, 11.52], [0.04, 7.07, 11.52], [1.76, 4.41, 11.52], [0.0, 2.08, 11.52], [2.8, 5.05, 13.12], [4.7, 2.63, 13.12], [2.83, 0.05, 13.12], [4.66, 7.6, 13.12], [4.79, 4.53, 13.12], [2.84, 2.01, 13.12], [4.55, 9.47, 13.12], [2.8, 7.13, 13.12], [0.0, 10.11, 14.73], [1.91, 7.68, 14.73], [0.04, 5.11, 14.73], [1.86, 2.54, 14.73], [2.0, 9.58, 14.73], [0.04, 7.07, 14.73], [1.76, 4.41, 14.73], [0.0, 2.08, 14.73], [2.8, 5.05, 16.33], [4.7, 2.63, 16.33], [2.83, 0.05, 16.33], [4.66, 7.6, 16.33], [4.79, 4.53, 16.33], [2.84, 2.01, 16.33], [4.55, 9.47, 16.33], [2.8, 7.13, 16.33], [0.0, 10.11, 17.93], [1.91, 7.68, 17.93], [0.04, 5.11, 17.93], [1.86, 2.54, 17.93], [2.0, 9.58, 17.93], [0.04, 7.07, 17.93], [1.76, 4.41, 17.93], [0.0, 2.08, 17.93], [2.79, 5.03, 19.56], [4.69, 2.61, 19.51], [2.83, 0.05, 19.53], [4.65, 7.61, 19.5], [4.78, 4.51, 19.52], [2.82, 2.02, 19.53], [4.57, 9.48, 19.56], [2.8, 7.11, 19.5], [5.59, 10.09, 21.2], [1.89, 7.65, 21.07], [0.02, 5.09, 21.12], [1.82, 2.54, 21.1], [1.99, 9.55, 21.11], [0.03, 7.05, 21.08], [1.76, 4.42, 21.21], [5.57, 2.05, 21.09], [2.77, 4.97, 22.89], [4.65, 2.54, 22.7], [2.8, 0.03, 22.73], [4.62, 7.59, 22.65], [4.75, 4.45, 22.71], [2.78, 1.99, 22.71], [4.52, 9.44, 22.81], [2.81, 7.04, 22.65], [5.5, 9.93, 24.52], [1.81, 7.69, 24.07], [0.09, 5.16, 24.14], [1.65, 2.5, 24.15], [1.87, 9.5, 24.22], [0.09, 7.0, 24.09], [1.67, 4.31, 24.49], [5.55, 1.81, 24.14], [3.24, 4.31, 38.34], [3.24, 1.04, 37.99], [0.45, 2.54, 37.99], [1.84, 1.78, 35.68], [0.44, 4.31, 35.73], [4.64, 1.78, 35.68], [3.24, 4.31, 33.38], [3.24, 0.95, 33.38], [0.45, 2.6, 33.38], [1.86, 1.77, 31.02], [0.44, 4.31, 31.09], [4.64, 1.76, 31.12], [3.16, 4.32, 28.62], [3.43, 0.9, 28.73], [0.29, 2.59, 28.83], [1.82, 1.79, 26.71], [0.4, 4.3, 26.61], [4.56, 1.9, 26.32], [0.44, 9.37, 38.34], [0.45, 6.09, 37.99], [3.24, 7.59, 37.99], [4.64, 6.84, 35.68], [3.24, 9.36, 35.73], [1.84, 6.83, 35.68], [0.45, 9.36, 33.38], [0.44, 6.01, 33.38], [3.24, 7.66, 33.38], [4.63, 6.84, 31.09], [3.26, 9.36, 31.06], [1.85, 6.84, 31.01], [0.57, 9.35, 28.71], [0.31, 6.05, 28.77], [3.41, 7.71, 28.7], [4.67, 6.95, 26.26], [3.11, 9.39, 26.29], [1.89, 6.77, 26.59]], "largest_force_eV_per_A": 0.049}, "run_times": ["structure search with the learned potential PET-MAD and D3 (132 atoms): 468 s on 16 vCPUs (AMD EPYC).", "r²SCAN+rVV10 potentials and edges of a bulk crystal in our DFT code (8 atoms): 4 s on 16 vCPUs (AMD EPYC).", "HSE06 band edges of a bulk crystal in our DFT code (8 atoms): 8 s on 16 vCPUs (AMD EPYC).", "r²SCAN+rVV10 relaxation of a slab in our DFT code, 5 runs (36 to 132 atoms): 34 to 827 s each on 16 vCPUs (AMD EPYC, Intel Xeon).", "r²SCAN+rVV10 single point of a slab in our DFT code, 5 runs (36 to 132 atoms): 41 to 471 s each on 16 vCPUs (AMD EPYC, Intel Xeon)."]}